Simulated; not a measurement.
{"material": "Fm-3m Ag(110) on F-43m BeTe(110)", "family": "metals on semiconductors and insulators", "design": {"substrate": "BeTe", "film": "Ag", "fit": 1}, "method": "One abrupt interface between two stoichiometric slabs in vacuum, at 0 K, with the film strained to the substrate. Indices are on the axes of each space group's standard setting. Each crystal was relaxed beforehand in r²SCAN+rVV10 in VASP. The learned potential PET-MAD ranked its faces and endings, and with D3 chose the arrangement, and but for magnetic metals and some other magnets set the film's thinning and inner displacements and each slab's far face, which DFT holds as they are. r²SCAN+rVV10 in our DFT code (PAW, 480 eV, dipole correction) relaxed up to 6 Å on each side of the interface, and the same atoms of each slab alone, for up to three pairs of endings. The values are those of the pair with the highest work of separation less the cost of its two cuts, which is the potential's less what the bare slabs gain in DFT. Band edges are those of the unstrained bulk crystals in HSE06, plus any spin–orbit shift from r²SCAN in VASP, lined up by the atoms' potentials in each slab's middle, and followed to the interface along any field there.", "check_against_measurements": {"summary": "The barriers were compared with published measurements on 249 pairs, whatever face was measured and with a pair's two barriers related by its measured gap, and were 0.45 eV off for electrons and 0.53 for holes (root mean square), with the largest misses on wide gaps. Their differences between two substrates under one metal beat predicting none, though for electrons only narrowly without the gaps of over 5 eV, but those between two metals on one substrate didn't: they were 0.44 eV off against 0.38, though 70% of those measured at 0.2 eV or more had the right sign. The works were compared with those of 62 pairs, mostly from liquid drops on ceramics or glass and then raised by 28% (the median by which the solid metals' calculated surface energies exceed their liquids' measured surface tensions), and were 0.76 J/m² too high on average, most of all on nitrides, SiC and diamond, and their differences were worse than predicting none (1.04 against 0.54 J/m²). The dipole is unchecked. Where two metals' barriers were calculated to differ by 0.65 eV or more, the measured difference was typically a third of that, so a ranking of metals is the calculation's, and may not hold in real contacts. The 25 electron barriers that were calculated at 0.6 eV or less, with 1.5 eV or more for holes, were 0.5 eV too low on average. About a fifth of the library was added after this comparison: most of its magnets, ordered alloys and semimetals, every crystal of over 24 atoms, and those with Pr, Nd or a noble gas. Eleven electron barriers with those metals, seven of them Cr's, were then 0.77 eV off, or 0.43 without Cr on BN, which was 2.2 eV too low. Three more were stopped unfinished.", "properties": {"electron barrier": {"bar": "missed, with an error in a change of substrate of 0.63 eV, against a bar of 0.40 and 1.31 for predicting no change", "least_change_taken_as_resolved": "0.65 eV"}, "hole barrier": {"bar": "missed, with an error in a change of substrate of 0.80 eV, against a bar of 0.40 and 1.71 for predicting no change", "least_change_taken_as_resolved": "0.8 eV"}}, "failed": {"a barrier's change between two metals on one substrate": "an error of 0.44 eV, against a bar of 0.40 and 0.38 for predicting no change", "work of separation": "an error in a change of 1.04 J/m², against a bar of 0.45 and 0.54 for predicting no change"}}, "known_limit": "Against measurements of liquid metals on crystals with a gap, this method's works of separation did worse than predicting no change. They are those of ideal, clean faces, and can be many times the measured ones, above all on diamond, SiC and nitrides. Our DFT code often warns that a k-mesh, which is shifted off Γ, lacks the crystal's symmetry. For 107 bulk crystals with that warning, the HSE06 gaps were within 0.1 eV of VASP's. Its effect on the slabs is untested.", "warnings": ["Nothing tests how far the two crystals would react in time, or whether this interface could be grown. Other faces, endings or oxygen contents can give very different values."], "substrate": {"formula": "BeTe", "space_group": "F-43m", "lattice_lengths_A": [5.645, 5.645, 5.645], "face": "(110)", "cells_in_the_ending": 1, "outer_planes_before_relaxing": "BeTe, BeTe at 2.0 Å", "on_the_relaxed_bare_face": "each element's outermost atom lies at a depth of 0.0 Å for Te and 0.6 Å for Be", "hse06_gap_eV": 2.38, "r2scan_rvv10_gap_without_spin_orbit_coupling_eV": 2.3, "spin_orbit_coupling_included": true, "bare_ionisation_energy_eV": 5.42, "bare_electron_affinity_eV": 3.03}, "film": {"formula": "Ag", "space_group": "Fm-3m", "lattice_lengths_A": [4.083, 4.083, 4.083], "face": "(110)", "cells_in_the_ending": 1, "outer_planes_before_relaxing": "Ag, Ag at 1.4 Å, Ag at 2.9 Å", "note": "The lattice lengths are the unstrained crystal's, and the bare levels the strained film's.", "bare_work_function_eV": 4.24}, "fit": "2 cells of Ag(110) on 1 of BeTe(110), with [001] along [1-10], in 22.5 Å² and 36 atoms; the film is strained by −2.2% and −2.2% in the plane and +2.6% along its normal", "values": {"electron_barrier_eV": 1.44, "hole_barrier_eV": 0.94, "work_of_separation_J_per_m2": 0.77, "shortest_distance_across_A": 2.45, "interface_dipole_eV": -0.23}, "standard_errors": {}, "definitions": {"electron_barrier_eV": "The substrate's conduction edge less the Fermi level.", "hole_barrier_eV": "The Fermi level less the substrate's valence edge.", "work_of_separation_J_per_m2": "The energy to part the interface into two relaxed slabs, with the film still strained.", "shortest_distance_across_A": "The shortest distance between an atom of the substrate and one of the film.", "interface_dipole_eV": "How far joining raises the film's levels against the substrate's, from where a common vacuum level puts them."}, "search": ["the learned potential PET-MAD, with D3's dispersion, relaxed 32 placings, and has a work of separation of 0.88 J/m² for this one", "BeTe ends, before relaxing and in one cell of its face, in BeTe, BeTe at 2.0 Å"], "other_endings": [], "bonding": "shortest distance across 2.45 Å (Ag–Be, the film's atom first); contacts within 1.17 times their covalent radii and 0.7 Å of both atoms' shortest: Ag–Be 8.9 per nm² at 2.45–2.53 Å, Ag–Te 8.9 per nm² at 2.95–2.96 Å", "structure": {"cell_A": [[3.992, 0.0, 0.0], [0.0, 5.645, 0.0], [0.0, 0.0, 44.8]], "symbols": "Be Te Be Te Be Te Be Te Be Te Be Te Be Te Be Te Be Te Be Te Ag Ag Ag Ag Ag Ag Ag Ag Ag Ag Ag Ag Ag Ag Ag Ag", "substrate_atoms": 20, "positions_from_the_learned_potential_A": [[2.0, 2.41, 7.87], [0.01, 1.3, 7.23], [0.0, 0.01, 9.31], [2.0, 4.24, 9.39], [2.0, 2.81, 11.38], [0.0, 1.4, 11.36], [0.0, 0.0, 13.35], [2.0, 4.23, 13.35], [2.0, 2.82, 15.35], [0.0, 1.41, 15.35], [0.0, 0.0, 17.34], [2.0, 4.23, 17.34], [2.0, 2.82, 19.34], [0.0, 1.41, 19.34], [3.99, 5.64, 21.32], [1.99, 4.24, 21.32], [1.99, 2.8, 23.26], [3.99, 1.43, 23.32], [3.98, 5.62, 25.22], [1.99, 4.19, 25.25], [1.98, 3.09, 37.57], [3.98, 1.68, 36.19], [1.98, 3.09, 34.67], [3.98, 1.68, 33.2], [1.99, 3.09, 31.72], [3.98, 1.69, 30.23], [1.99, 3.08, 28.76], [3.98, 1.63, 27.2], [1.98, 0.27, 37.57], [3.98, 4.5, 36.19], [1.98, 0.27, 34.67], [3.98, 4.5, 33.2], [1.99, 0.28, 31.72], [3.98, 4.51, 30.25], [1.99, 0.29, 28.76], [3.98, 4.5, 27.38]], "relaxed_positions_A": [[2.0, 2.41, 7.87], [0.01, 1.3, 7.23], [0.0, 0.01, 9.31], [2.0, 4.24, 9.39], [2.0, 2.81, 11.38], [0.0, 1.4, 11.36], [0.0, 0.0, 13.35], [2.0, 4.23, 13.35], [2.0, 2.82, 15.35], [0.0, 1.41, 15.35], [0.0, 0.0, 17.34], [2.0, 4.23, 17.34], [2.0, 2.82, 19.34], [0.0, 1.41, 19.34], [3.99, 5.64, 21.33], [1.99, 4.24, 21.31], [1.99, 2.8, 23.27], [3.99, 1.43, 23.32], [3.99, 5.66, 25.27], [1.99, 4.21, 25.25], [1.98, 3.08, 37.59], [3.98, 1.67, 36.2], [1.98, 3.09, 34.68], [3.98, 1.68, 33.21], [1.99, 3.08, 31.74], [3.98, 1.68, 30.23], [1.99, 3.06, 28.78], [3.98, 1.63, 27.22], [1.98, 0.26, 37.59], [3.98, 4.5, 36.2], [1.98, 0.27, 34.68], [3.98, 4.5, 33.21], [1.99, 0.27, 31.72], [3.98, 4.49, 30.27], [1.99, 0.28, 28.77], [3.98, 4.48, 27.41]], "largest_force_eV_per_A": 0.028}, "run_times": ["structure search with the learned potential PET-MAD and D3 (36 atoms): 90 s on 16 vCPUs (AMD EPYC).", "r²SCAN+rVV10 potentials and edges of a bulk crystal in our DFT code (2 atoms): 4 s on 16 vCPUs (AMD EPYC).", "HSE06 band edges of a bulk crystal in our DFT code (2 atoms): 6 s on 16 vCPUs (Intel Xeon).", "r²SCAN+rVV10 relaxation of a slab in our DFT code, 3 runs (16 to 36 atoms): 18 to 37 s each on 16 vCPUs (AMD EPYC, Intel Xeon).", "r²SCAN+rVV10 single point of a slab in our DFT code, 3 runs (16 to 36 atoms): 10 to 45 s each on 16 vCPUs (AMD EPYC)."]}